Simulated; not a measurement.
{"formula": "Sr2ScAlO5", "space_group": "Ima2", "property": "Bader charges", "method": {"name": "r²SCAN, with Bader's analysis of the density", "program": "our DFT code", "known_error": "In our tests on over 100 crystals, our DFT code's and VASP's mean charges of an element differed by 0.01 e in the median, and by about 0.3 e at most, in perchlorates, where our DFT code's match a calculation with all the electrons."}, "notes": ["Sites are numbered by element in the order of the structure's list, and are given only where an element's atoms differ by 0.05 e or more.", "A Bader charge is not an oxidation state: in a salt it's usually smaller, and in an alloy it also counts how the atoms share the space.", "Our own script averages the atoms' charges, and gives any maximum of the density on a bond between two like atoms of a non-metal or metalloid to those atoms.", "The remaining notes are on the crystal's structure and ground state.", "The gap in r²SCAN is typically 20 to 30% too narrow, by our tests."], "values": {"mean_charges_e": {"Sr": 1.6, "Sc": 2.07, "Al": 2.55, "O": -1.56}, "charges_of_unlike_sites_e": {"O1": -1.7, "O2": -1.44, "O3": -1.61}, "mean_basin_volumes_Å3": {"Sr": 16.7, "Sc": 8.1, "Al": 3.6, "O": 15.7}}, "structure": {"cell": {"a": 14.793, "b": 5.899, "c": 5.667}, "sites": [["Sr", "8c", 0.1147, 0.0177, 0], ["Sc", "4a", 0, 0, 0.4964], ["Al", "4b", 0.25, 0.5741, 0.0169], ["O", "4b", 0.25, 0.6981, 0.3066], ["O", "8c", 0.0132, 0.7478, 0.248], ["O", "8c", 0.1475, 0.0692, 0.4848]], "relaxed_in": "r²SCAN", "starting_structure": "a guess, made by putting other elements into another crystal's structure, and relaxing or resizing it with learned potentials"}, "ground_state": {"method": "r²SCAN", "program": "our DFT code", "energy_above_hull_meV_per_atom": 0, "magnetic_order": "none"}, "run_times": {"this_property": ["Our DFT code, r²SCAN single point with Bader charges (18 atoms, 147 k-points): 24 s on 4 vCPUs (AMD EPYC)."]}}